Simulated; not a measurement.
{"material": "amorphous Al₅₃Si₃₁La₁₆ oxide", "family": "silicate, aluminate and oxynitride glasses", "design": {"Al": 53, "Mg": 0, "Sr": 0, "La": 16, "Y": 0, "Sc": 0, "Ta": 0, "Ti": 0, "nitrogen": 0}, "nominal_atomic_percent": {"Al": 19.96, "Si": 11.68, "La": 6.03, "O": 62.34}, "method": "One small cell of this glass, which a learned potential quenched from the melt. r²SCAN in the DFT code relaxed the atoms without spin, in a cell whose volume the potential had set, and HSE06 was run on the result. A gap lies between a cell's highest filled and lowest empty levels at Γ, so tail and defect states count. The formation energy is from the elements' crystals and O₂ and N₂ molecules, with no correction. The quench is many orders of magnitude faster than any real melt's, and the glass has no hydrogen or pores, so a deposited film may be denser or lighter. This composition may crystallise or unmix when it is really melted.", "check_against_measurements": "None of these values has been checked against measurements.", "atoms_in_the_cell": {"Al": 17, "La": 5, "O": 51, "Si": 9}, "shows_crystalline_order": false, "formation_energy_ev_per_atom": -3.18, "r2scan_gap_ev": 4.308, "hse06_gap_ev": 5.576, "relaxation": {"converged": true, "steps": 5, "energy_change_ev": -0.07, "largest_force_left_ev_per_angstrom": 0.051}, "structure_from_the_learned_potential": {"cubic_cell_side_angstrom": 10.308, "positions_angstrom": {"Al": [[7.174, 4.442, 2.285], [7.438, 9.864, 1.926], [0.509, 7.341, 3.179], [7.608, 6.383, 4.879], [8.958, 2.258, 0.898], [2.895, 1.381, 2.918], [5.488, 5.691, 8.549], [2.434, 9.04, 1.251], [1.109, 3.15, 4.604], [1.476, 3.496, 1.383], [0.456, 6.478, 0.753], [1.152, 0.167, 5.33], [9.605, 4.546, 3.219], [2.552, 5.548, 9.523], [9.604, 10.226, 7.268], [2.129, 7.358, 5.603], [8.956, 4.094, 6.328]], "La": [[5.637, 2.79, 6.122], [5.088, 2.841, 10.113], [4.798, 9.255, 4.26], [8.831, 7.006, 7.787], [1.511, 1.612, 8.979]], "O": [[9.987, 6.041, 2.316], [9.625, 10.146, 5.419], [2.884, 2.441, 1.492], [9.737, 3.651, 4.846], [1.345, 9.624, 10.194], [6.89, 6.657, 9.143], [4.237, 5.481, 9.77], [7.927, 9.423, 7.409], [7.254, 8.365, 1.02], [5.006, 4.681, 5.067], [3.886, 8.845, 0.302], [5.942, 0.571, 2.179], [8.58, 0.669, 1.34], [1.566, 5.048, 0.597], [8.686, 3.543, 2.051], [3.861, 0.904, 9.248], [7.816, 2.804, 9.901], [7.839, 5.432, 6.335], [3.679, 7.086, 4.859], [2.173, 4.131, 8.478], [9.303, 1.092, 8.585], [10.221, 4.793, 7.337], [5.653, 0.059, 6.146], [6.579, 1.201, 8.306], [5.708, 3.938, 8.24], [6.911, 5.699, 1.168], [6.064, 7.129, 4.735], [2.189, 9.109, 5.351], [1.006, 3.84, 3.008], [7.925, 5.22, 3.67], [1.44, 7.029, 9.492], [2.856, 8.976, 8.215], [1.614, 1.491, 4.218], [7.477, 9.466, 3.695], [5.869, 3.254, 2.078], [2.014, 3.773, 5.924], [8.087, 2.809, 7.082], [4.372, 1.712, 3.844], [0.906, 0.862, 6.931], [5.479, 9.182, 8.523], [6.858, 2.27, 4.267], [5.036, 6.462, 7.068], [0.894, 6.625, 4.666], [0.331, 2.543, 0.446], [2.055, 6.31, 7.047], [2.947, 9.988, 2.606], [1.528, 7.629, 1.753], [9.163, 6.809, 10.245], [8.655, 7.721, 5.298], [9.966, 8.84, 3.275], [0.168, 8.779, 7.953]], "Si": [[1.456, 8.575, 8.929], [7.532, 6.928, 0.364], [5.841, 1.932, 3.086], [8.865, 9.07, 4.407], [4.065, 9.573, 9.2], [4.895, 6.213, 5.495], [6.422, 10.03, 7.531], [7.991, 2.036, 8.502], [1.541, 4.773, 7.09]]}}, "structure_relaxed_by_dft": {"cubic_cell_side_angstrom": 10.308, "positions_angstrom": {"Al": [[7.17, 4.427, 2.292], [7.45, 9.855, 1.926], [0.524, 7.348, 3.193], [7.61, 6.378, 4.888], [8.95, 2.249, 0.898], [2.9, 1.377, 2.893], [5.478, 5.71, 8.558], [2.416, 9.051, 1.239], [1.109, 3.152, 4.599], [1.464, 3.506, 1.382], [0.445, 6.49, 0.766], [1.145, 0.172, 5.318], [9.596, 4.549, 3.223], [2.548, 5.571, 9.524], [9.601, 10.24, 7.262], [2.129, 7.372, 5.617], [8.971, 4.097, 6.34]], "La": [[5.609, 2.767, 6.108], [5.108, 2.869, 10.106], [4.809, 9.214, 4.249], [8.858, 7.003, 7.793], [1.51, 1.643, 8.976]], "O": [[9.981, 6.057, 2.335], [9.619, 10.14, 5.424], [2.859, 2.434, 1.459], [9.743, 3.661, 4.851], [1.349, 9.651, 10.18], [6.898, 6.674, 9.138], [4.231, 5.511, 9.785], [7.922, 9.418, 7.403], [7.265, 8.345, 1.038], [5.003, 4.678, 5.106], [3.879, 8.847, 0.301], [5.936, 0.538, 2.186], [8.585, 0.669, 1.356], [1.551, 5.059, 0.588], [8.686, 3.542, 2.052], [3.853, 0.915, 9.24], [7.795, 2.785, 9.904], [7.856, 5.436, 6.348], [3.681, 7.089, 4.871], [2.202, 4.134, 8.481], [9.291, 1.087, 8.59], [10.248, 4.781, 7.347], [5.623, 0.012, 6.147], [6.576, 1.204, 8.264], [5.684, 3.953, 8.247], [6.9, 5.668, 1.156], [6.063, 7.117, 4.749], [2.189, 9.121, 5.343], [0.999, 3.851, 3.006], [7.916, 5.211, 3.678], [1.431, 7.054, 9.488], [2.863, 8.987, 8.205], [1.617, 1.495, 4.201], [7.475, 9.442, 3.694], [5.887, 3.213, 2.07], [2.024, 3.764, 5.918], [8.089, 2.822, 7.092], [4.37, 1.716, 3.825], [0.901, 0.888, 6.915], [5.492, 9.19, 8.547], [6.858, 2.224, 4.275], [5.02, 6.482, 7.087], [0.901, 6.635, 4.683], [0.321, 2.557, 0.432], [2.088, 6.295, 7.046], [2.939, 9.983, 2.601], [1.522, 7.634, 1.749], [9.158, 6.79, 10.247], [8.661, 7.712, 5.296], [9.983, 8.851, 3.28], [0.186, 8.794, 7.929]], "Si": [[1.459, 8.601, 8.922], [7.528, 6.911, 0.364], [5.851, 1.9, 3.087], [8.87, 9.061, 4.407], [4.066, 9.584, 9.2], [4.893, 6.215, 5.512], [6.417, 10.02, 7.522], [7.986, 2.033, 8.496], [1.568, 4.765, 7.091]]}}, "run_times": ["a learned potential's quench at 7 K/ps in LAMMPS, 4 melts to a run, 4 runs (401 atoms): 3,512 to 3,620 s each on 4 vCPUs (AMD EPYC).", "a learned potential's quench of 6 small cells in LAMMPS (77 atoms): 250 s on 4 vCPUs (AMD EPYC).", "r²SCAN relaxation, 6 runs (77 to 82 atoms): 21 to 56 s each on 16 vCPUs (AMD EPYC, Intel Xeon).", "r²SCAN single point, 6 runs (77 to 82 atoms): 7 to 12 s each on 16 vCPUs (AMD EPYC, Intel Xeon).", "HSE06 single point, 6 runs (77 to 82 atoms): 16 to 21 s each on 16 vCPUs (AMD EPYC)."]}